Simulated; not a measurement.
{"property": "how strain changes a point defect's energies", "host": "hexagonal La2O3", "formula": "La2O3", "defect": "F on a site of O paired with a vacancy of La", "symbol": "F_O–v_La", "method": "Plane-wave PAW DFT, in a supercell of 120 sites with one k-point away from Γ, Gaussian smearing of 0.01 eV and no symmetry, at 0 K and without vibrations, dispersion or spin–orbit coupling. Each charge starts from its own lowest site, structure and spin, which a search of many sites, rebonded shapes and random moves had found in r²SCAN and HSE06, without strain and with an older build. HSE06 relaxed the atoms to 0.005 eV/Å without strain, and to 0.01 at each strain of the series. DD-r²SCAN and r²SCAN each moved the atoms again, without strain. Each method has its own lattice and elastic constants, and its cutoff's middle is 510 eV in HSE06, 570 eV in DD-r²SCAN and 570 eV in r²SCAN. DD-r²SCAN is a dielectric-dependent global hybrid on r²SCAN, whose 22.5% of exact exchange is the inverse of r²SCAN's optical permittivity. Each relaxed cell was searched for lower electronic states, with an open shell's net spin held. A strained one starts from the unstrained structure and magnetic order, so another form may come lower under strain. Dipoles come from the stress less the perfect supercell's, averaged over the defect's own symmetry. Charged formation energies have Kumagai and Oba's correction, with r²SCAN's static permittivity and its slope in the strain. Their dipoles take the band edge's own slope, in place of the program's estimated offset.", "known_error": "Against measurements, and as a share of their mean size, HSE06 missed the volumes of 12 dopants in Si, Ge, GaAs and diamond by 20% on average, the pressure shifts of 16 levels in Si, Ge, GaAs and InP by 19%, and the traceless dipoles of 6 defects in Si and diamond by 26%, with every clear sign right. Most of those levels' shifts are largely the band's own. No other host was checked, and so no oxide or nitride.", "definitions": "Strain and stress are positive in tension. The conventional cell's a lies along x and its b in the plane of x and y, and tensors are listed as xx, yy, zz, yz, xz and xy. The elastic dipole is minus the formation energy's slope in the strain, with the atoms' chemical potentials fixed. The relaxation volume is that energy's slope in the pressure, where 1 Å³ is 6.24 meV/GPa. It's the crystal's change of volume at a fixed number of sites. An atom's listed neighbours are only its nearest, and may leave out bonds that are over about a tenth longer. So these volumes and the series leave out the new site that a vacancy's atom may take elsewhere, which its formation volume and enthalpy would include. A charged defect's values depend on where its electrons go, and have the Fermi level tied to the valence band's top unless they name the conduction band. Where a strain splits either edge, dipoles and slopes take its mean, while the series takes the highest valence state and the lowest conduction one. In this host two valleys of the valence band's top are nearly level, so its slope is a blend of theirs. Under biaxial strain the crystal is a film on the named plane with a free face, and under uniaxial stress a bar along the named direction with free sides, both by linear elasticity. Slopes are for the printed orientation under each equivalent plane or direction. The series takes at each sign the one that lowers the energy most, as if the defect could turn. Each charge is oriented and turned by itself, so the difference of two charges' printed slopes needn't be a level's. The values hold only for the printed form and its copies under the host's symmetry. Any form on an unlike site or along an unlike bond wasn't strained, though it can lie close in energy and have slopes of the other sign.", "notes": ["By the search it can also take the charge 0 and +1, at which it wasn't strained.", "All the methods share a supercell and k-point that needn't have the host's symmetry. Where an unpaired electron has nearly equal orbitals to choose from, that can pick one or turn the dipole.", "In HSE06 the correction for the charge's images gives +4 Å³ of the relaxation volume of the charge -3, which is less sure for that.", "In HSE06 the correction for the charge's images gives +7 Å³ of the relaxation volume of the charge -4, which is less sure for that."], "host_crystal": {"space_group": "P-3m1", "a_b_c_Å": {"HSE06": [3.919, 3.919, 6.139], "DD-r²SCAN": [3.923, 3.923, 6.111], "r²SCAN": [3.935, 3.935, 6.127]}, "volume_per_atom_Å3": {"HSE06": 16.33, "DD-r²SCAN": 16.29, "r²SCAN": 16.43}, "bulk_modulus_GPa": {"HSE06": 117, "DD-r²SCAN": 121, "r²SCAN": 116}, "elastic_constants_in_HSE06_GPa": {"C11": 215, "C12": 127, "C13": 83, "C14": 35, "C24": -35, "C33": 138, "C44": 63, "C56": 35, "C66": 44}, "band_gap_eV": {"HSE06": 5.28, "DD-r²SCAN": 6.05, "r²SCAN": 4.23}, "gap_under_pressure_meV_per_GPa": {"HSE06": 5.2, "DD-r²SCAN": 3.0, "r²SCAN": 1.8}, "dipole_to_add_per_unit_charge_for_the_conduction_band_in_HSE06_eV": [3.6, 3.6, -1.3, 0.0, 0.0, 0.0]}, "states": [{"charge": -2, "net_spin_μB": 0, "structure_in_HSE06": {"point_group_within_0.1_Å": "m", "in_words": "One F has 3 La at 2.46 to 2.50 Å and 2 O at 2.80 Å, and lies on a site of O, which in the perfect crystal has 4 neighbours at a mean 2.38 Å. A site of La, which in the perfect crystal has 7 neighbours at a mean 2.53 Å, is empty, with 1 F at 2.31 Å, 2 O at 2.53 Å, 3 O at 3.04 to 3.08 Å and 1 O at 3.36 Å from its middle. The host's other largest moves are O by 0.92 Å, O by 0.38 Å, O by 0.35 Å and O by 0.34 Å.", "nearest_atoms_Å": ["F 0.00 -1.09 -0.37", "La 2.02 -2.28 0.40", "La -2.02 -2.28 0.40", "La 0.00 -1.20 -2.86", "O 2.08 2.31 -0.41", "O -2.08 2.31 -0.41", "O 1.92 -2.26 -2.05", "O -1.92 -2.26 -2.05", "O 2.21 -0.26 1.95", "O -2.21 -0.26 1.95", "O 0.00 3.72 1.98", "O 0.00 1.11 -3.00", "O 0.00 3.67 -4.42"]}, "Bader_charges_and_volumes_in_HSE06": "F -0.84 e and 16.4 Å³; the perfect host's La +2.13 e and 18.6 Å³; the perfect host's O -1.42 e and 14.8 Å³", "elastic_dipole_eV": {"HSE06": [7.9, 9.2, 5.4, 0.1, 0.0, 0.0], "DD-r²SCAN": [7.0, 8.0, 4.1, 0.1, 0.0, 0.0], "r²SCAN": [7.6, 8.5, 2.8, 0.0, 0.0, 0.0]}, "relaxation_volume_Å3": {"HSE06": 9.1, "DD-r²SCAN": 7.1, "r²SCAN": 6.5}, "relaxation_volume_with_the_Fermi_level_at_the_conduction_band_Å3": {"HSE06": 7.4, "DD-r²SCAN": 6.1, "r²SCAN": 5.9}, "slopes_of_the_formation_energy": {"meV_per_%_of_biaxial_strain": {"(0 0 1)": {"HSE06": -106, "DD-r²SCAN": -99, "r²SCAN": -126}}, "meV_per_%_of_strain_under_uniaxial_stress": {"[1 0 0]": {"HSE06": -6, "DD-r²SCAN": -10, "r²SCAN": -16}, "[1 1 0], [0 1 0]": {"HSE06": -24, "DD-r²SCAN": -23, "r²SCAN": -28}}}}, {"charge": -3, "net_spin_μB": 1, "structure_in_HSE06": {"point_group_within_0.04_Å": "m", "in_words": "One F has 3 La at 2.48 Å and 2 O at 2.94 Å, and lies 0.26 Å from a site of O, which in the perfect crystal has 4 neighbours at a mean 2.38 Å. A site of La, which in the perfect crystal has 7 neighbours at a mean 2.53 Å, is empty, with 1 F at 2.14 Å, 2 O at 2.52 Å, 3 O at 3.03 to 3.08 Å and 1 O at 3.35 Å from its middle. The host's other largest moves are O by 0.90 Å, O by 0.37 Å, O by 0.33 Å and O by 0.33 Å. The largest moments, in μB, are 0.13 on La, 0.13 on La and 0.12 on La.", "nearest_atoms_Å": ["F 0.00 -1.01 -0.36", "La 0.00 -1.34 -2.82", "La 1.95 -2.37 0.34", "La -1.95 -2.37 0.34", "O 2.07 2.22 -0.41", "O -2.07 2.22 -0.41", "O 2.00 -2.29 -2.09", "O -2.00 -2.29 -2.09", "O 2.19 -0.34 1.95", "O -2.19 -0.34 1.95", "O 0.00 3.63 1.98", "O 0.00 0.99 -3.00"]}, "elastic_dipole_eV": {"HSE06": [11.3, 11.6, 6.0, 0.1, 0.0, 0.0], "DD-r²SCAN": [10.4, 10.4, 4.4, 0.0, 0.0, 0.0], "r²SCAN": [11.5, 11.5, 2.7, 0.1, 0.0, 0.0]}, "relaxation_volume_Å3": {"HSE06": 11.0, "DD-r²SCAN": 8.8, "r²SCAN": 8.1}, "relaxation_volume_with_the_Fermi_level_at_the_conduction_band_Å3": {"HSE06": 8.5, "DD-r²SCAN": 7.3, "r²SCAN": 7.2}, "slopes_of_the_formation_energy": {"meV_per_%_of_biaxial_strain": {"(0 0 1)": {"HSE06": -156, "DD-r²SCAN": -152, "r²SCAN": -195}}, "meV_per_%_of_strain_under_uniaxial_stress": {"[1 0 0]": {"HSE06": -23, "DD-r²SCAN": -29, "r²SCAN": -37}, "[1 1 0], [0 1 0]": {"HSE06": -28, "DD-r²SCAN": -29, "r²SCAN": -38}}}}, {"charge": -4, "net_spin_μB": 0, "structure_in_HSE06": {"point_group_within_0.1_Å": "1", "in_words": "One F has 3 La at 2.47 to 2.49 Å, and lies 0.35 Å from a site of O, which in the perfect crystal has 4 neighbours at a mean 2.38 Å. A site of La, which in the perfect crystal has 7 neighbours at a mean 2.53 Å, is empty, with 1 F at 2.04 Å, 2 O at 2.50 to 2.52 Å, 3 O at 3.02 to 3.06 Å and 1 O at 3.33 Å from its middle. The host's other largest moves are O by 0.89 Å, O by 0.38 Å, O by 0.36 Å and O by 0.33 Å.", "nearest_atoms_Å": ["F 0.83 0.48 -0.36", "La 3.02 -0.44 0.29", "La 1.13 2.85 0.29", "La 1.25 0.73 -2.80", "O -0.83 -2.87 -0.40", "O -2.90 0.73 -0.40", "O 1.39 -1.73 1.99", "O -3.04 -1.76 1.99", "O -0.78 2.13 1.95", "O -0.80 -0.44 -2.98", "O 1.37 -1.78 -4.42", "O -0.85 2.11 -4.44"]}, "elastic_dipole_eV": {"HSE06": [15.9, 16.8, 7.7, -0.1, -0.2, -0.4], "DD-r²SCAN": [15.1, 15.7, 5.8, -0.1, -0.1, -0.5], "r²SCAN": [16.3, 16.8, 3.3, -0.1, -0.2, -0.4]}, "relaxation_volume_Å3": {"HSE06": 15.1, "DD-r²SCAN": 12.3, "r²SCAN": 11.2}, "relaxation_volume_with_the_Fermi_level_at_the_conduction_band_Å3": {"HSE06": 11.7, "DD-r²SCAN": 10.4, "r²SCAN": 10.0}, "slopes_of_the_formation_energy": {"meV_per_%_of_biaxial_strain": {"(0 0 1)": {"HSE06": -234, "DD-r²SCAN": -234, "r²SCAN": -290}}, "meV_per_%_of_strain_under_uniaxial_stress": {"[1 0 0]": {"HSE06": -34, "DD-r²SCAN": -41, "r²SCAN": -53}, "[1 1 0]": {"HSE06": -39, "DD-r²SCAN": -41, "r²SCAN": -53}, "[0 1 0]": {"HSE06": -46, "DD-r²SCAN": -53, "r²SCAN": -62}}}}], "levels": [{"transition": "(-2/-3)", "notes": ["In r²SCAN it lies outside the gap."], "above_the_valence_band_eV": {"HSE06": 5.24, "DD-r²SCAN": 5.74, "r²SCAN": 4.4}, "growth_of_its_distance_from_the_valence_band_meV_per_GPa": {"HSE06": 12, "DD-r²SCAN": 10, "r²SCAN": 10}, "growth_of_its_distance_from_the_conduction_band_meV_per_GPa": {"HSE06": -7, "DD-r²SCAN": -7, "r²SCAN": -8}}, {"transition": "(-3/-4)", "notes": ["In HSE06 and r²SCAN it lies outside the gap."], "above_the_valence_band_eV": {"HSE06": 5.28, "DD-r²SCAN": 5.83, "r²SCAN": 4.47}, "growth_of_its_distance_from_the_valence_band_meV_per_GPa": {"HSE06": 25, "DD-r²SCAN": 22, "r²SCAN": 19}, "growth_of_its_distance_from_the_conduction_band_meV_per_GPa": {"HSE06": -20, "DD-r²SCAN": -19, "r²SCAN": -18}}], "agreement_of_the_methods": "Each of the defect's volumes and slopes has 3 methods. Of the 20 that aren't close to zero, they agree on every sign, and their range is a median 23% of the largest size. They agree on the order of the charges' volumes.", "series_in_HSE06": {"hydrostatic_pressure": {"volume_change_%": [-1.5, 0.0, 1.5], "pressure_GPa": [1.81, 0.0, -1.7], "band_gap_eV": [5.284, 5.28, 5.272], "charge_-2": {"change_in_formation_energy_meV": [82, 0, -108], "mean_distance_from_F_to_its_3_nearest_La_Å": [2.465, 2.473, 2.482], "mean_distance_from_an_empty_site_of_La_to_its_neighbours_Å": [2.804, 2.839, 2.876]}, "charge_-3": {"change_in_formation_energy_meV": [98, 0, -128], "mean_distance_from_F_to_its_3_nearest_La_Å": [2.474, 2.48, 2.488], "mean_distance_from_an_empty_site_of_La_to_its_neighbours_Å": [2.773, 2.808, 2.844]}, "charge_-4": {"change_in_formation_energy_meV": [139, 0, -170], "mean_distance_from_F_to_its_3_nearest_La_Å": [2.473, 2.479, 2.484], "mean_distance_from_an_empty_site_of_La_to_its_neighbours_Å": [2.753, 2.787, 2.821]}, "(-2/-3)_above_the_valence_band_eV": [5.257, 5.241, 5.222], "(-3/-4)_above_the_valence_band_eV": [5.323, 5.282, 5.239], "notes": ["At -1.5% and 0, (-3/-4) lies in the conduction band, so the charge -4 isn't stable in the gap there, though the supercell holds it."]}, "biaxial_strain_on_(0 0 1)": {"strain_%": [-2.0, -1.0, 0.0, 1.0, 2.0], "stress_GPa": [-5.24, -2.52, 0.0, 2.3, 4.39], "volume_change_per_unit_strain": 0.79, "band_gap_eV": [5.377, 5.353, 5.28, 5.163, 5.05], "rise_of_the_valence_top_beyond_its_mean_slope_meV": [62, 15, 0, 29, 56], "charge_-2": {"change_in_formation_energy_meV": [12, 57, 0, -183, -402], "mean_distance_from_F_to_its_3_nearest_La_Å": [2.468, 2.469, 2.473, 2.479, 2.487], "mean_distance_from_an_empty_site_of_La_to_its_neighbours_Å": [2.798, 2.819, 2.839, 2.862, 2.885]}, "charge_-3": {"change_in_formation_energy_meV": [48, 94, 0, -264, -558], "mean_distance_from_F_to_its_3_nearest_La_Å": [2.475, 2.477, 2.48, 2.485, 2.492], "mean_distance_from_an_empty_site_of_La_to_its_neighbours_Å": [2.768, 2.787, 2.808, 2.831, 2.855]}, "charge_-4": {"change_in_formation_energy_meV": [142, 157, 0, -376, -791], "mean_distance_from_F_to_its_3_nearest_La_Å": [2.473, 2.476, 2.479, 2.483, 2.487], "mean_distance_from_an_empty_site_of_La_to_its_neighbours_Å": [2.748, 2.767, 2.787, 2.808, 2.831]}, "(-2/-3)_above_the_valence_band_eV": [5.277, 5.278, 5.241, 5.16, 5.084], "notes": ["At +2%, (-2/-3) lies in the conduction band, so the charge -3 isn't stable in the gap there, though the supercell holds it.", "At +2%, the two levels of the charge -3 are in reverse order, so it isn't stable at any Fermi level there.", "At 0 and +1%, (-3/-4) lies in the conduction band, so the charge -4 isn't stable in the gap there, though the supercell holds it."], "(-3/-4)_above_the_valence_band_eV": [5.376, 5.345, 5.282, 5.17, 5.05]}, "uniaxial_stress_along_[1 0 0]_unless_another_is_named": {"strain_%": [-1.0, 0.0, 1.0], "stress_GPa": [-0.83, 0.0, 0.81], "volume_change_per_unit_strain": 0.13, "band_gap_eV": [5.257, 5.28, 5.249], "rise_of_the_valence_top_beyond_its_mean_slope_meV": [35, 0, 14], "charge_-2": {"direction": ["[1 0 0]", null, "[1 1 0]"], "change_in_formation_energy_meV": [-74, 0, -62], "mean_distance_from_F_to_its_3_nearest_La_Å": [2.472, 2.473, 2.473], "mean_distance_from_an_empty_site_of_La_to_its_neighbours_Å": [2.838, 2.839, 2.844]}, "charge_-3": {"direction": ["[1 0 0]", null, "[1 1 0]"], "change_in_formation_energy_meV": [-90, 0, -82], "mean_distance_from_F_to_its_3_nearest_La_Å": [2.479, 2.48, 2.481], "mean_distance_from_an_empty_site_of_La_to_its_neighbours_Å": [2.808, 2.808, 2.814]}, "charge_-4": {"direction": ["[1 0 0]", null, "[0 1 0]"], "change_in_formation_energy_meV": [-119, 0, -121], "mean_distance_from_F_to_its_3_nearest_La_Å": [2.479, 2.479, 2.48], "mean_distance_from_an_empty_site_of_La_to_its_neighbours_Å": [2.783, 2.787, 2.788]}, "(-2/-3)_above_the_valence_band_eV": [5.225, 5.241, 5.221], "(-3/-4)_above_the_valence_band_eV": [5.254, 5.282, 5.243], "notes": ["At 0, (-3/-4) lies in the conduction band, so the charge -4 isn't stable in the gap there, though the supercell holds it."]}}, "run_times": ["HSE06 relaxation and search for lower states of the perfect supercell, in the DFT code (120 atoms): 48 s on one H200.", "HSE06 relaxation and search for lower states, in the DFT code, 3 runs (119 atoms): 31 to 43 s each on one H200.", "HSE06 relaxations and searches for lower states under strain of the perfect supercell, in the DFT code, 5 runs (120 atoms): 47 to 87 s each on one H200.", "HSE06 relaxations and searches for lower states under strain, in the DFT code, 3 runs (119 atoms): 183 to 253 s each on one H200.", "DD-r²SCAN relaxation and search for lower states of the perfect supercell, in the DFT code (120 atoms): 39 s on one H200.", "DD-r²SCAN relaxation and search for lower states, in the DFT code, 3 runs (119 atoms): 38 to 43 s each on one H200.", "r²SCAN relaxation and search for lower states of the perfect supercell, in the DFT code (120 atoms): 177 s on 8 vCPUs (AMD EPYC).", "r²SCAN relaxation and search for lower states, in the DFT code, 3 runs (119 atoms): 256 to 508 s each on 8 vCPUs (AMD EPYC)."]}